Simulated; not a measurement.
{"reaction": "Ti(CH3)Cl3 + AlH3 → TiH(CH3)Cl2 + AlH2Cl", "what": "Exchange of ligands in the gas: Cl on Ti changes places with H on the Al of AlH3.", "about": "One reaction of two uncharged molecules in the gas. The first is a precursor for atomic layer or chemical vapour deposition, a fragment of one or the product of its earlier exchanges, and the other a co-reactant, etchant, by-product or radical that it may meet. Such reactions run where doses overlap, and are only analogues of those on a surface. The reaction was listed by rule, so the same pair may react faster in another way, and its molecules may never have been made. Each is taken as a monomer, though some, such as BH3 and many of Al's, dimerise. Formulas show which atoms are joined, and no multiple bonds.", "method": {"program": "PySCF 2.15.1, in Gaussian basis sets with density fitting. Elements beyond Kr have scalar-relativistic core potentials, and lighter ones no relativity.", "search": "The learned potential OrbMol-v2 searched each molecule's shapes, conformers and spins. It sought the path from random guesses with the bonds half made, and by drawing the free molecules together, and followed each saddle down on both sides. Isomers of one complex are taken to interconvert freely.", "structures": "The lowest few forms of each molecule and the lowest path's saddles were relaxed in ωB97X-D3(BJ), in def2-TZVP with def2-SVP on C and H. So were that path's intermediates, and the reactants' complex and the deepest one where the potential binds them by over 34 kJ/mol, in one whole spin. That functional also gave the harmonic vibrations (by finite differences), the dipoles, the Mayer bond orders and the Hirshfeld charges, whose free atoms are spherical, spin-restricted Hartree–Fock ones.", "energies": "Single points on those structures in def2-TZVPD, with no counterpoise correction. ωB97M-V is the main method, and each molecule has the spin that is lowest in it. Open shells are unrestricted, and so is a singlet saddle, pair's complex or molecule with a partly filled d shell, where ωB97X-D3(BJ) finds that lower. Those states were tested for stability only in that functional, from which the others start. The d⁰ molecules of Cr, Ru and Os were tested too, unless a doubt says otherwise, but are taken as open shells only where all four functionals prefer that by 8 kJ/mol or more, since exact exchange favours it. Other singlet molecules are restricted and untested. r²SCAN has no exact exchange, and usually puts barriers too low. Spin–orbit coupling is left out, but for the levels of free O, OH and halogen atoms, which are from separate first-order PBE0 runs in our DFT code.", "CCSD(T)": "On restricted Hartree–Fock orbitals with a frozen core, in def2-TZVPP, plus MP2's change on going to def2-QZVPP. It isn't extrapolated to a complete basis. Transition metals' outer s and p shells, and the d shells of Ga to Br and In to I, are correlated in these valence bases with no counterpoise correction, which overbinds their saddles and complexes (by up to 26 kJ/mol, or 39%, in a few tests in MP2).", "thermal_terms": "Ideal gases at 1 bar, of rigid rotors with unscaled harmonic vibrations, each in one conformer. The entropy of modes under about 100 cm⁻¹ is damped by Grimme's formula. All the methods share these terms.", "rates": "Transition-state theory from the free reactants over each saddle, with Eckart's tunnelling. That is in series with their meeting, as hard spheres 5 Å across, and with the products' parting, by detailed balance with such a meeting (or for a single product, with its falling apart at kT/h). They're forward rates, in the limit of high pressure, with any complex in a steady state. An error of 10 kJ/mol changes one eightfold at 300 °C. The shared entropies' error can be tenfold too, and isn't in the spread."}, "known_errors": ["Against measurements on small molecules, ωB97M-V missed three of our five marks. Its reaction enthalpies are off by 7 kJ/mol on average (8%) in 27 cases with no transition metal, which passed, and by 20 (24%) in 14 with one, which missed. Its 16 rates of abstraction are off threefold on average, which passed. Its 12 other rates are off twentyfold, and their changes between like cases by 106%, which missed. The worst are its only two of transition metals: Ti(NMe2)4 with NH3 is ten million times too slow, for no known reason, and Fe(CO)4 with H2, which changes spin, 20,000 times too fast. Its 20 activation energies are off by 7 kJ/mol (42%), which missed. In that order CCSD(T), which lacks that Ti case, is off by 6%, 16%, elevenfold, eightfold and 21%. Four more cases have no calculated rate. Nearly all the rates are of silanes and germanes, and none is of Mo, W, Ru, Rh or Ir, nor of an exchange between centres, a silylation, an addition to an oxo or a transfer of O.", "In 47 random cases with a rate, most of them small, a separate search from other random starts gave one over ten times higher in 1 (2%), by 300,000 times, and over ten times lower in 2.", "DFT refines only the potential's lowest saddle for a stage, unless that fails. "], "molecules": {"Ti(CH3)Cl3": {"spin": "singlet", "reacting_bonds": ["Ti–Cl 2.17 Å, order 1.15"], "dipole_D": 1.74, "symmetry_number": 3}, "AlH3": {"spin": "singlet", "reacting_bonds": ["Al–H 1.59 Å, order 0.95"], "charges_e": ["Al +0.49"], "dipole_D": 0.0, "symmetry_number": 6}, "TiH(CH3)Cl2": {"spin": "singlet", "reacting_bonds": ["Ti–H 1.68 Å, order 0.97"], "dipole_D": 1.76, "symmetry_number": 1}, "AlH2Cl": {"spin": "singlet", "reacting_bonds": ["Al–Cl 2.10 Å, order 1.18"], "charges_e": ["Al +0.52"], "dipole_D": 1.3, "symmetry_number": 2}}, "reaction_enthalpy_at_298_K_kJ_mol": {"ωB97M-V": 19.7, "PW6B95-D3(BJ)": 29.1, "PBE0-D3(BJ)": 30.4, "r²SCAN-D4": 35.5, "CCSD(T)": 31.4, "range": "15.8 kJ/mol, 54% of their mean size", "signs": "agree"}, "of_which_zero_point_kJ_mol": 0.1, "reaction_entropy_at_298_K_J_mol_K": 31.2, "ωB97M-V_reaction_free_energy_at_1_bar_kJ_mol": {"100 °C": 8.1, "200 °C": 5.0, "300 °C": 1.9, "400 °C": -1.2}, "paths": [{"whole_spin": "singlet", "tries": 64, "path": "The lowest found. A lower one may exist.", "stages": [{"no_barrier": "On the potential the free reactants can fall together into an intermediate with both the old and the new bonds with no barrier. ωB97X-D3(BJ) single points at 23 places on that approach, from +1 to -112 kJ/mol over those molecules in their lowest spins, show none over 4 kJ/mol, though one between two of them wouldn't show, and that functional and basis tend to bind more than ωB97M-V does."}, {"no_barrier": "On the potential the free products can fall together into an intermediate with both the old and the new bonds with no barrier. ωB97X-D3(BJ) single points at 27 places on that approach, from +1 to -142 kJ/mol over those molecules in their lowest spins, show none over 4 kJ/mol, though one between two of them wouldn't show, and that functional and basis tend to bind more than ωB97M-V does."}], "lowest_complexes_found": [{"what": "the products' complex", "enthalpy_over_the_free_reactants_at_298_K_kJ_mol": {"ωB97M-V": -87.6, "PW6B95-D3(BJ)": -93.0, "PBE0-D3(BJ)": -97.3, "r²SCAN-D4": -92.7, "range": "9.7 kJ/mol, 10% of their mean size", "signs": "agree"}, "entropy_at_298_K_J_mol_K": -139.7, "parting": ["Ti–Cl 3.95 Å, order 0.03", "Al–H 1.71 Å, order 0.46"], "forming": ["Ti–H 1.81 Å, order 0.47", "Al–Cl 2.10 Å, order 1.16"], "other_bonds_between_the_two": ["Ti–Al 2.73 Å, order 0.46", "Ti–H 1.85 Å, order 0.46"], "charge_on_the_first_reactants_atoms_e": -0.1}, {"what": "an intermediate with both the old and the new bonds", "enthalpy_over_the_free_reactants_at_298_K_kJ_mol": {"ωB97M-V": -81.0, "PW6B95-D3(BJ)": -86.8, "PBE0-D3(BJ)": -88.7, "r²SCAN-D4": -84.6, "range": "7.7 kJ/mol, 9% of their mean size", "signs": "agree"}, "entropy_at_298_K_J_mol_K": -147.8, "parting": ["Ti–Cl 2.45 Å, order 0.58", "Al–H 1.70 Å, order 0.42"], "forming": ["Ti–H 1.80 Å, order 0.52", "Al–Cl 2.24 Å, order 0.70"], "other_bonds_between_the_two": ["Ti–Al 2.98 Å, order 0.24"], "charge_on_the_first_reactants_atoms_e": 0.03}]}], "rates": {"no_saddle": "The methods enter only by the reaction's free energy, so their agreement says nothing of the rate's error.", "°C": [100, 200, 300, 400], "log10_rate_constant_cm3_per_molecule_and_s": {"ωB97M-V": [-10.6, -10.1, -9.7, -9.5], "PW6B95-D3(BJ)": [-11.9, -11.0, -10.4, -10.1], "PBE0-D3(BJ)": [-12.1, -11.2, -10.6, -10.1], "r²SCAN-D4": [-12.8, -11.7, -11.0, -10.5], "CCSD(T)": [-12.3, -11.3, -10.6, -10.2], "range": [2.2, 1.6, 1.3, 1.0]}, "ωB97M-V_log10_chance_per_collision": [-1.3, -0.8, -0.5, -0.3], "ωB97M-V_limited_at_300_°C_by": "the products' parting, so this is only a ceiling, and the need to line up can make the real rate far lower"}, "run_times": ["search over shapes, conformers and spins, with the learned potential OrbMol-v2, 4 runs (4 to 8 atoms): 13 to 20 s each on 4 vCPUs (AMD EPYC, Intel Xeon).", "ωB97X-D3(BJ) relaxations and vibrations, and single points in four functionals, in PySCF, 2 runs (8 atoms): 135 to 237 s each on 8 vCPUs (AMD EPYC).", "ωB97X-D3(BJ) relaxations and vibrations, and single points in four functionals, in PySCF, 2 runs (4 atoms): 15 to 25 s each on 4 vCPUs (AMD EPYC).", "search for a reaction's path, with the learned potential OrbMol-v2 (12 atoms): 143 s on 16 vCPUs (Intel Xeon).", "ωB97X-D3(BJ) single points along a path, in PySCF, 2 runs (12 atoms): 373 to 401 s each on 8 vCPUs (Intel Xeon).", "ωB97X-D3(BJ) relaxation of a complex, its vibrations, and single points in four functionals, in PySCF, 2 runs (12 atoms): 609 to 641 s each on 8 vCPUs (AMD EPYC).", "CCSD(T) in a triple-zeta basis, and MP2 in that and a quadruple-zeta one, in PySCF, 2 runs (8 atoms): 234 to 796 s each on 8 vCPUs (AMD EPYC).", "CCSD(T) in a triple-zeta basis, and MP2 in that and a quadruple-zeta one, in PySCF, 2 runs (4 atoms): 7 to 17 s each on 4 vCPUs (AMD EPYC)."]}